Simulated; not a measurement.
{"material": "P2₁3 CoSi(110) on Pnnm FeSe₂(101)", "family": "metals on semiconductors and insulators", "design": {"substrate": "FeSe2", "film": "CoSi", "fit": 1}, "method": "One abrupt interface between two stoichiometric slabs in vacuum, at 0 K, with the film strained to the substrate. Indices are on the axes of each space group's standard setting. Each crystal was relaxed beforehand in r²SCAN+rVV10 in VASP. The learned potential PET-MAD ranked its faces and endings, and with D3 chose the arrangement, and but for magnetic metals and some other magnets set the film's thinning and inner displacements and each slab's far face, which DFT holds as they are. r²SCAN+rVV10 in our DFT code (PAW, 480 eV, dipole correction) relaxed up to 6 Å on each side of the interface, and the same atoms of each slab alone, for up to three pairs of endings. The values are those of the pair with the highest work of separation less the cost of its two cuts, which is the potential's less what the bare slabs gain in DFT. Band edges are those of the unstrained bulk crystals in HSE06, plus any spin–orbit shift, lined up by the atoms' potentials in each slab's middle, and followed to the interface along any field there. The spin–orbit shifts of FeSe₂ are from r²SCAN in VASP.", "check_against_measurements": {"summary": "The barriers were compared with published measurements on 249 pairs, whatever face was measured and with a pair's two barriers related by its measured gap, and were 0.45 eV off for electrons and 0.53 for holes (root mean square), with the largest misses on wide gaps. Their differences between two substrates under one metal beat predicting none, though for electrons only narrowly without the gaps of over 5 eV, but those between two metals on one substrate didn't: they were 0.44 eV off against 0.38, though 70% of those measured at 0.2 eV or more had the right sign. The works were compared with those of 62 pairs, mostly from liquid drops on ceramics or glass and then raised by 28% (the median by which the solid metals' calculated surface energies exceed their liquids' measured surface tensions), and were 0.76 J/m² too high on average, most of all on nitrides, SiC and diamond, and their differences were worse than predicting none (1.04 against 0.54 J/m²). The dipole is unchecked. Where two metals' barriers were calculated to differ by 0.65 eV or more, the measured difference was typically a third of that, so a ranking of metals is the calculation's, and may not hold in real contacts. The 25 electron barriers that were calculated at 0.6 eV or less, with 1.5 eV or more for holes, were 0.5 eV too low on average. About a fifth of the library was added after this comparison: most of its magnets, ordered alloys and semimetals, every crystal of over 24 atoms, and those with Pr, Nd or a noble gas. Eleven electron barriers with those metals, seven of them Cr's, were then 0.77 eV off, or 0.43 without Cr on BN, which was 2.2 eV too low. Three more were stopped unfinished.", "properties": {"electron barrier": {"bar": "missed, with an error in a change of substrate of 0.63 eV, against a bar of 0.40 and 1.31 for predicting no change", "least_change_taken_as_resolved": "0.65 eV"}, "hole barrier": {"bar": "missed, with an error in a change of substrate of 0.80 eV, against a bar of 0.40 and 1.71 for predicting no change", "least_change_taken_as_resolved": "0.8 eV"}}, "failed": {"a barrier's change between two metals on one substrate": "an error of 0.44 eV, against a bar of 0.40 and 0.38 for predicting no change", "work of separation": "an error in a change of 1.04 J/m², against a bar of 0.45 and 0.54 for predicting no change"}}, "known_limit": "Against measurements of liquid metals on crystals with a gap, this method's works of separation did worse than predicting no change. They are those of ideal, clean faces, and can be many times the measured ones, above all on diamond, SiC and nitrides.", "warnings": ["Nothing tests how far the two crystals would react in time, or whether this interface could be grown. Other faces, endings or oxygen contents can give very different values."], "caution": "Some of these results are doubtful; see the notes after them.", "substrate": {"formula": "FeSe2", "space_group": "Pnnm", "lattice_lengths_A": [4.77, 5.745, 3.572], "face": "(101)", "cells_in_the_ending": 1, "outer_planes_before_relaxing": "Se₂, Fe₂ at 0.6 Å, Se₂ at 1.2 Å, Se₂ at 2.9 Å", "on_the_relaxed_bare_face": "each element's outermost atom lies at a depth of 0.0 Å for Se and 0.7 Å for Fe", "hse06_gap_eV": 1.55, "r2scan_rvv10_gap_without_spin_orbit_coupling_eV": 0.79, "spin_orbit_coupling_included": true, "bare_ionisation_energy_eV": 5.47, "bare_electron_affinity_eV": 3.92}, "film": {"formula": "CoSi", "space_group": "P2_13", "lattice_lengths_A": [4.376, 4.376, 4.376], "face": "(110)", "cells_in_the_ending": 1, "outer_planes_before_relaxing": "Si, CoSi at 0.6 Å, Co₂ at 1.4 Å, CoSi at 2.1 Å", "on_the_relaxed_bare_face": "each element's outermost atom lies at a depth of 0.0 Å for Si and 0.6 Å for Co", "note": "The lattice lengths are the unstrained crystal's, and the bare levels the strained film's.", "bare_work_function_eV": 5.02}, "fit": "4 cells of CoSi(110) on 3 of FeSe₂(101), with [1-10] along [10-1], in 102.7 Å² and 272 atoms; the film is strained by −1.5% and −3.7% in the plane and +2.3% along its normal", "values": {"electron_barrier_eV": 0.67, "hole_barrier_eV": 0.89, "work_of_separation_J_per_m2": 1.25, "shortest_distance_across_A": 2.2, "interface_dipole_eV": 0.43}, "standard_errors": {}, "definitions": {"electron_barrier_eV": "The substrate's conduction edge less the Fermi level.", "hole_barrier_eV": "The Fermi level less the substrate's valence edge.", "work_of_separation_J_per_m2": "The energy to part the interface into two relaxed slabs, with the film still strained.", "shortest_distance_across_A": "The shortest distance between an atom of the substrate and one of the film.", "interface_dipole_eV": "How far joining raises the film's levels against the substrate's, from where a common vacuum level puts them."}, "search": ["the learned potential PET-MAD, with D3's dispersion, relaxed 32 placings, and has a work of separation of 1.46 J/m² for this one", "FeSe₂ ends, before relaxing and in one cell of its face, in Se₂, Fe₂ at 0.6 Å, Se₂ at 1.2 Å, Se₂ at 2.9 Å", "CoSi ends, before relaxing and in one cell of its face, in Si, CoSi at 0.6 Å, Co₂ at 1.4 Å, CoSi at 2.1 Å", "CoSi is chiral, and the search may have laid it in either hand"], "other_endings": [], "bonding": "shortest distance across 2.20 Å (Co–Se, the film's atom first); contacts within 1.17 times their covalent radii and 0.7 Å of both atoms' shortest: Co–Se 4.9 per nm² at 2.20–2.51 Å, Si–Fe 4.9 per nm² at 2.23–2.62 Å, Si–Se 3.9 per nm² at 2.25–2.55 Å, Co–Fe 1.0 per nm² at 2.92 Å", "structure": {"cell_A": [[0.0, 5.959, 0.0], [-17.235, 0.0, 0.0], [0.0, 0.0, 48.0]], "symbols": "Se Se Fe Fe Se Se Se Se Fe Fe Se Se Se Se Fe Fe Se Se Se Se Fe Fe Se Se Se Se Fe Fe Se Se Se Se Fe Fe Se Se Se Se Fe Fe Se Se Se Se Fe Fe Se Se Se Se Fe Fe Se Se Se Se Fe Fe Se Se Se Se Fe Fe Se Se Se Se Fe Fe Se Se Se Se Fe Fe Se Se Se Se Fe Fe Se Se Se Se Fe Fe Se Se Se Se Fe Fe Se Se Se Se Fe Fe Se Se Se Se Fe Fe Se Se Se Se Fe Fe Se Se Se Se Fe Fe Se Se Se Se Fe Fe Se Se Se Se Fe Fe Se Se Se Se Fe Fe Se Se Se Se Fe Fe Se Se Si Co Si Co Co Co Si Si Si Co Si Co Co Co Si Si Si Co Si Co Co Co Si Si Si Co Si Co Co Co Si Si Si Co Si Co Co Co Si Si Si Co Si Co Co Co Si Si Si Co Si Co Co Co Si Si Si Co Si Co Co Co Si Si Si Co Si Co Co Co Si Si Si Co Si Co Co Co Si Si Si Co Si Co Co Co Si Si Si Co Si Co Co Co Si Si Si Co Si Co Co Co Si Si Si Co Si Co Co Co Si Si Si Co Si Co Co Co Si Si Si Co Si Co Co Co Si Si", "substrate_atoms": 144, "positions_from_the_learned_potential_A": [[-9.38, 2.13, 6.66], [-10.74, 5.12, 6.65], [-11.41, 2.99, 7.38], [-8.7, 0.01, 7.38], [-7.86, 3.77, 7.75], [-6.51, 0.79, 7.76], [-9.38, 0.09, 9.51], [-10.73, 3.07, 9.5], [-11.49, 0.93, 10.07], [-8.62, 3.91, 10.07], [-7.86, 1.74, 10.68], [-6.5, 4.72, 10.68], [-9.37, 3.93, 12.31], [-10.74, 0.95, 12.31], [-11.49, 4.74, 12.92], [-8.62, 1.76, 12.92], [-7.87, 5.56, 13.53], [-6.5, 2.58, 13.53], [-9.37, 1.79, 15.17], [-10.74, 4.77, 15.17], [-11.49, 2.6, 15.78], [-8.62, 5.58, 15.78], [-7.87, 3.42, 16.39], [-6.5, 0.44, 16.39], [-9.37, 5.61, 18.03], [-10.74, 2.63, 18.03], [-11.49, 0.46, 18.64], [-8.62, 3.44, 18.64], [-7.87, 1.28, 19.25], [-6.5, 4.26, 19.25], [-9.37, 3.47, 20.89], [-10.74, 0.49, 20.89], [-11.49, 4.28, 21.5], [-8.62, 1.3, 21.5], [-7.87, 5.1, 22.11], [-6.5, 2.12, 22.11], [-9.37, 1.31, 23.73], [-10.74, 4.29, 23.71], [-11.49, 2.13, 24.32], [-8.63, 5.11, 24.35], [-7.87, 2.96, 24.93], [-6.5, 5.93, 25.0], [-9.48, 5.04, 26.53], [-10.76, 2.11, 26.53], [-11.5, 5.9, 27.09], [-8.66, 2.97, 27.12], [-8.08, 0.88, 27.64], [-6.57, 3.78, 27.73], [-3.64, 2.13, 6.66], [-4.99, 5.12, 6.65], [-5.67, 2.99, 7.38], [-2.95, 0.01, 7.38], [-2.11, 3.77, 7.75], [-0.77, 0.79, 7.76], [-3.63, 0.09, 9.51], [-4.99, 3.07, 9.5], [-5.74, 0.93, 10.07], [-2.88, 3.91, 10.07], [-2.12, 1.74, 10.68], [-0.76, 4.72, 10.68], [-3.62, 3.93, 12.31], [-4.99, 0.95, 12.31], [-5.74, 4.74, 12.92], [-2.87, 1.76, 12.92], [-2.12, 5.56, 13.53], [-0.75, 2.58, 13.53], [-3.62, 1.79, 15.17], [-4.99, 4.77, 15.17], [-5.74, 2.6, 15.78], [-2.87, 5.58, 15.78], [-2.12, 3.42, 16.39], [-0.75, 0.44, 16.39], [-3.62, 5.61, 18.03], [-4.99, 2.63, 18.03], [-5.74, 0.46, 18.64], [-2.87, 3.44, 18.64], [-2.12, 1.28, 19.25], [-0.75, 4.26, 19.25], [-3.62, 3.47, 20.89], [-4.99, 0.49, 20.89], [-5.74, 4.28, 21.5], [-2.87, 1.3, 21.5], [-2.12, 5.1, 22.11], [-0.75, 2.12, 22.11], [-3.61, 1.33, 23.78], [-4.98, 4.3, 23.77], [-5.73, 2.13, 24.39], [-2.87, 5.13, 24.41], [-2.09, 3.0, 25.04], [-0.71, 5.94, 25.01], [-3.67, 5.14, 26.66], [-4.95, 2.17, 26.66], [-5.81, 0.04, 27.31], [-2.76, 3.1, 27.32], [-1.89, 1.03, 27.75], [-0.56, 3.94, 27.98], [-15.13, 2.13, 6.66], [-16.48, 5.12, 6.65], [-17.16, 2.99, 7.38], [-14.44, 0.01, 7.38], [-13.6, 3.77, 7.75], [-12.26, 0.79, 7.76], [-15.12, 0.09, 9.51], [-16.48, 3.07, 9.5], [-17.23, 0.93, 10.07], [-14.37, 3.91, 10.07], [-13.61, 1.74, 10.68], [-12.25, 4.72, 10.68], [-15.11, 3.93, 12.31], [-16.48, 0.95, 12.31], [0.0, 4.74, 12.92], [-14.36, 1.76, 12.92], [-13.61, 5.56, 13.53], [-12.24, 2.58, 13.53], [-15.11, 1.79, 15.17], [-16.48, 4.77, 15.17], [0.0, 2.6, 15.78], [-14.36, 5.58, 15.78], [-13.61, 3.42, 16.39], [-12.24, 0.44, 16.39], [-15.11, 5.61, 18.03], [-16.48, 2.63, 18.03], [0.0, 0.46, 18.64], [-14.36, 3.44, 18.64], [-13.61, 1.28, 19.25], [-12.24, 4.26, 19.25], [-15.11, 3.47, 20.89], [-16.48, 0.49, 20.89], [0.0, 4.28, 21.5], [-14.36, 1.3, 21.5], [-13.61, 5.1, 22.11], [-12.24, 2.12, 22.11], [-15.11, 1.33, 23.75], [-16.49, 4.31, 23.75], [-17.22, 2.16, 24.39], [-14.37, 5.11, 24.34], [-13.6, 2.96, 24.95], [-12.25, 5.9, 24.86], [-15.07, 5.11, 26.62], [-16.38, 2.2, 26.62], [-17.09, 0.11, 27.34], [-14.29, 2.92, 27.24], [-13.48, 0.8, 27.62], [-12.27, 3.81, 27.92], [-0.64, 4.87, 41.35], [-15.73, 4.34, 40.76], [-16.98, 2.51, 40.82], [-1.86, 2.06, 40.12], [-16.98, 0.48, 39.91], [-0.63, 4.11, 39.19], [-1.94, 5.94, 39.37], [-15.67, 3.5, 38.65], [-0.59, 1.97, 38.29], [-15.71, 1.37, 37.66], [-17.01, 5.54, 37.7], [-1.88, 4.98, 37.02], [-16.96, 3.47, 36.76], [-0.63, 1.12, 36.13], [-1.93, 2.92, 36.1], [-15.68, 0.51, 35.54], [-0.6, 4.97, 35.14], [-15.7, 4.35, 34.52], [-16.99, 2.54, 34.55], [-1.86, 1.99, 33.91], [-16.95, 0.49, 33.64], [-0.6, 4.08, 33.01], [-1.91, 5.88, 33.01], [-15.69, 3.49, 32.3], [-0.62, 1.99, 31.94], [-15.77, 1.37, 31.38], [-17.04, 5.47, 31.36], [-1.91, 4.92, 30.91], [-17.03, 3.44, 30.34], [-0.76, 1.03, 29.86], [-2.03, 2.93, 29.77], [-15.86, 0.39, 29.29], [-4.95, 4.87, 41.35], [-2.81, 4.34, 40.76], [-4.06, 2.51, 40.82], [-6.17, 2.06, 40.12], [-4.05, 0.48, 39.91], [-4.94, 4.11, 39.19], [-6.25, 5.94, 39.37], [-2.75, 3.5, 38.65], [-4.9, 1.97, 38.29], [-2.78, 1.37, 37.66], [-4.08, 5.54, 37.7], [-6.19, 4.98, 37.02], [-4.04, 3.47, 36.76], [-4.94, 1.12, 36.13], [-6.24, 2.92, 36.1], [-2.75, 0.51, 35.54], [-4.91, 4.97, 35.14], [-2.78, 4.35, 34.57], [-4.08, 2.54, 34.59], [-6.2, 1.99, 33.93], [-4.03, 0.49, 33.68], [-4.92, 4.07, 33.08], [-6.25, 5.89, 33.05], [-2.74, 3.46, 32.43], [-4.88, 1.99, 32.07], [-2.78, 1.34, 31.47], [-4.09, 5.48, 31.54], [-6.16, 4.94, 30.99], [-4.01, 3.46, 30.56], [-4.91, 1.08, 30.01], [-6.14, 2.97, 29.9], [-3.04, 0.1, 29.49], [-9.26, 4.87, 41.35], [-7.12, 4.34, 40.76], [-8.36, 2.51, 40.82], [-10.48, 2.06, 40.12], [-8.36, 0.48, 39.91], [-9.25, 4.11, 39.19], [-10.56, 5.94, 39.37], [-7.06, 3.5, 38.65], [-9.21, 1.97, 38.29], [-7.09, 1.37, 37.66], [-8.39, 5.54, 37.7], [-10.5, 4.98, 37.02], [-8.35, 3.47, 36.76], [-9.25, 1.12, 36.13], [-10.55, 2.92, 36.1], [-7.06, 0.51, 35.54], [-9.22, 4.97, 35.14], [-7.11, 4.35, 34.57], [-8.42, 2.55, 34.56], [-10.52, 2.0, 33.85], [-8.36, 0.5, 33.65], [-9.26, 4.11, 33.02], [-10.58, 5.91, 32.93], [-7.07, 3.48, 32.45], [-9.2, 1.99, 31.98], [-7.06, 1.37, 31.49], [-8.36, 5.52, 31.39], [-10.43, 4.98, 30.82], [-8.28, 3.46, 30.57], [-9.05, 1.15, 29.82], [-10.39, 3.0, 29.77], [-6.82, 0.32, 29.46], [-13.57, 4.87, 41.35], [-11.42, 4.34, 40.76], [-12.67, 2.51, 40.82], [-14.78, 2.06, 40.12], [-12.67, 0.48, 39.91], [-13.55, 4.11, 39.19], [-14.86, 5.94, 39.37], [-11.36, 3.5, 38.65], [-13.52, 1.97, 38.29], [-11.4, 1.37, 37.66], [-12.7, 5.54, 37.7], [-14.8, 4.98, 37.02], [-12.66, 3.47, 36.76], [-13.56, 1.12, 36.13], [-14.86, 2.92, 36.1], [-11.37, 0.51, 35.54], [-13.52, 4.97, 35.14], [-11.42, 4.35, 34.52], [-12.72, 2.55, 34.52], [-14.8, 2.0, 33.85], [-12.65, 0.5, 33.6], [-13.54, 4.1, 32.93], [-14.85, 5.9, 32.92], [-11.38, 3.5, 32.32], [-13.53, 2.01, 31.89], [-11.38, 1.37, 31.27], [-12.73, 5.54, 31.19], [-14.86, 4.98, 30.76], [-12.58, 3.47, 30.35], [-13.79, 1.18, 29.79], [-14.91, 3.12, 29.52], [-11.06, 0.38, 29.2]], "relaxed_positions_A": [[-9.38, 2.13, 6.66], [-10.74, 5.12, 6.65], [-11.41, 2.99, 7.38], [-8.7, 0.01, 7.38], [-7.86, 3.77, 7.75], [-6.51, 0.79, 7.76], [-9.38, 0.09, 9.51], [-10.73, 3.07, 9.5], [-11.49, 0.93, 10.07], [-8.62, 3.91, 10.07], [-7.86, 1.74, 10.68], [-6.5, 4.72, 10.68], [-9.37, 3.93, 12.31], [-10.74, 0.95, 12.31], [-11.49, 4.74, 12.92], [-8.62, 1.76, 12.92], [-7.87, 5.56, 13.53], [-6.5, 2.58, 13.53], [-9.37, 1.79, 15.17], [-10.74, 4.77, 15.17], [-11.49, 2.6, 15.78], [-8.62, 5.58, 15.78], [-7.87, 3.42, 16.39], [-6.5, 0.44, 16.39], [-9.37, 5.61, 18.03], [-10.74, 2.63, 18.03], [-11.49, 0.46, 18.64], [-8.62, 3.44, 18.64], [-7.87, 1.28, 19.25], [-6.5, 4.26, 19.25], [-9.37, 3.47, 20.89], [-10.74, 0.49, 20.89], [-11.49, 4.28, 21.5], [-8.62, 1.3, 21.5], [-7.87, 5.1, 22.11], [-6.5, 2.12, 22.11], [-9.37, 1.31, 23.73], [-10.74, 4.29, 23.7], [-11.5, 2.14, 24.33], [-8.63, 5.1, 24.34], [-7.86, 2.96, 24.93], [-6.5, 5.92, 24.99], [-9.48, 5.05, 26.53], [-10.76, 2.13, 26.54], [-11.5, 5.92, 27.1], [-8.66, 2.97, 27.12], [-8.08, 0.86, 27.65], [-6.58, 3.79, 27.75], [-3.64, 2.13, 6.66], [-4.99, 5.12, 6.65], [-5.67, 2.99, 7.38], [-2.95, 0.01, 7.38], [-2.11, 3.77, 7.75], [-0.77, 0.79, 7.76], [-3.63, 0.09, 9.51], [-4.99, 3.07, 9.5], [-5.74, 0.93, 10.07], [-2.88, 3.91, 10.07], [-2.12, 1.74, 10.68], [-0.76, 4.72, 10.68], [-3.62, 3.93, 12.31], [-4.99, 0.95, 12.31], [-5.74, 4.74, 12.92], [-2.87, 1.76, 12.92], [-2.12, 5.56, 13.53], [-0.75, 2.58, 13.53], [-3.62, 1.79, 15.17], [-4.99, 4.77, 15.17], [-5.74, 2.6, 15.78], [-2.87, 5.58, 15.78], [-2.12, 3.42, 16.39], [-0.75, 0.44, 16.39], [-3.62, 5.61, 18.03], [-4.99, 2.63, 18.03], [-5.74, 0.46, 18.64], [-2.87, 3.44, 18.64], [-2.12, 1.28, 19.25], [-0.75, 4.26, 19.25], [-3.62, 3.47, 20.89], [-4.99, 0.49, 20.89], [-5.74, 4.28, 21.5], [-2.87, 1.3, 21.5], [-2.12, 5.1, 22.11], [-0.75, 2.12, 22.11], [-3.61, 1.32, 23.77], [-4.99, 4.29, 23.75], [-5.73, 2.12, 24.37], [-2.88, 5.11, 24.37], [-2.09, 2.99, 25.02], [-0.73, 5.93, 24.99], [-3.67, 5.16, 26.63], [-4.95, 2.16, 26.64], [-5.84, 0.04, 27.28], [-2.78, 3.08, 27.28], [-1.92, 1.01, 27.75], [-0.56, 3.93, 27.98], [-15.13, 2.13, 6.66], [-16.48, 5.12, 6.65], [-17.16, 2.99, 7.38], [-14.44, 0.01, 7.38], [-13.6, 3.77, 7.75], [-12.26, 0.79, 7.76], [-15.12, 0.09, 9.51], [-16.48, 3.07, 9.5], [-17.23, 0.93, 10.07], [-14.37, 3.91, 10.07], [-13.61, 1.74, 10.68], [-12.25, 4.72, 10.68], [-15.11, 3.93, 12.31], [-16.48, 0.95, 12.31], [0.0, 4.74, 12.92], [-14.36, 1.76, 12.92], [-13.61, 5.56, 13.53], [-12.24, 2.58, 13.53], [-15.11, 1.79, 15.17], [-16.48, 4.77, 15.17], [0.0, 2.6, 15.78], [-14.36, 5.58, 15.78], [-13.61, 3.42, 16.39], [-12.24, 0.44, 16.39], [-15.11, 5.61, 18.03], [-16.48, 2.63, 18.03], [0.0, 0.46, 18.64], [-14.36, 3.44, 18.64], [-13.61, 1.28, 19.25], [-12.24, 4.26, 19.25], [-15.11, 3.47, 20.89], [-16.48, 0.49, 20.89], [0.0, 4.28, 21.5], [-14.36, 1.3, 21.5], [-13.61, 5.1, 22.11], [-12.24, 2.12, 22.11], [-15.11, 1.32, 23.75], [-16.48, 4.31, 23.75], [-17.22, 2.15, 24.38], [-14.37, 5.1, 24.34], [-13.6, 2.97, 24.95], [-12.24, 5.91, 24.88], [-15.08, 5.11, 26.62], [-16.39, 2.2, 26.61], [-17.1, 0.1, 27.32], [-14.29, 2.92, 27.24], [-13.48, 0.82, 27.65], [-12.27, 3.82, 27.91], [-0.64, 4.89, 41.43], [-15.73, 4.36, 40.84], [-16.98, 2.53, 40.91], [-1.86, 2.08, 40.2], [-16.98, 0.5, 40.0], [-0.63, 4.13, 39.27], [-1.94, 5.95, 39.46], [-15.68, 3.51, 38.74], [-0.59, 1.98, 38.37], [-15.71, 1.38, 37.75], [-17.01, 5.55, 37.79], [-1.88, 5.0, 37.11], [-16.97, 3.49, 36.85], [-0.63, 1.14, 36.21], [-1.94, 2.94, 36.19], [-15.68, 0.52, 35.62], [-0.6, 4.98, 35.22], [-15.7, 4.37, 34.58], [-16.99, 2.55, 34.62], [-1.86, 2.01, 33.98], [-16.94, 0.5, 33.69], [-0.6, 4.1, 33.07], [-1.91, 5.91, 33.08], [-15.7, 3.51, 32.36], [-0.6, 2.02, 32.01], [-15.76, 1.4, 31.39], [-17.05, 5.49, 31.42], [-1.91, 4.94, 30.94], [-17.03, 3.45, 30.33], [-0.76, 1.08, 29.92], [-2.06, 2.96, 29.8], [-15.9, 0.38, 29.32], [-4.95, 4.89, 41.43], [-2.81, 4.36, 40.84], [-4.06, 2.53, 40.91], [-6.17, 2.08, 40.2], [-4.05, 0.5, 40.0], [-4.94, 4.13, 39.27], [-6.25, 5.95, 39.46], [-2.75, 3.51, 38.74], [-4.9, 1.98, 38.37], [-2.78, 1.38, 37.75], [-4.09, 5.55, 37.79], [-6.19, 5.0, 37.11], [-4.04, 3.49, 36.85], [-4.94, 1.14, 36.21], [-6.25, 2.94, 36.19], [-2.76, 0.52, 35.62], [-4.91, 4.98, 35.22], [-2.78, 4.36, 34.63], [-4.08, 2.55, 34.66], [-6.2, 2.01, 34.01], [-4.03, 0.5, 33.75], [-4.93, 4.09, 33.13], [-6.25, 5.91, 33.11], [-2.74, 3.48, 32.5], [-4.89, 2.0, 32.14], [-2.78, 1.37, 31.53], [-4.09, 5.5, 31.6], [-6.15, 4.96, 31.02], [-4.02, 3.46, 30.62], [-4.91, 1.1, 30.08], [-6.15, 2.99, 29.94], [-3.0, 0.21, 29.56], [-9.26, 4.89, 41.43], [-7.12, 4.36, 40.84], [-8.37, 2.53, 40.91], [-10.48, 2.08, 40.2], [-8.36, 0.5, 40.0], [-9.25, 4.13, 39.27], [-10.56, 5.95, 39.46], [-7.06, 3.51, 38.74], [-9.21, 1.98, 38.37], [-7.09, 1.38, 37.75], [-8.4, 5.55, 37.79], [-10.5, 5.0, 37.11], [-8.35, 3.49, 36.85], [-9.25, 1.14, 36.21], [-10.55, 2.94, 36.19], [-7.06, 0.52, 35.62], [-9.22, 4.98, 35.22], [-7.11, 4.36, 34.64], [-8.42, 2.56, 34.63], [-10.53, 2.02, 33.93], [-8.37, 0.51, 33.7], [-9.27, 4.11, 33.07], [-10.58, 5.92, 32.99], [-7.07, 3.5, 32.52], [-9.21, 1.99, 32.04], [-7.07, 1.38, 31.52], [-8.38, 5.53, 31.45], [-10.44, 4.99, 30.85], [-8.27, 3.47, 30.63], [-9.04, 1.16, 29.84], [-10.36, 2.99, 29.86], [-6.8, 0.35, 29.49], [-13.57, 4.89, 41.43], [-11.43, 4.36, 40.84], [-12.68, 2.53, 40.91], [-14.79, 2.08, 40.2], [-12.67, 0.5, 40.0], [-13.56, 4.13, 39.27], [-14.87, 5.95, 39.46], [-11.37, 3.51, 38.74], [-13.52, 1.98, 38.37], [-11.4, 1.38, 37.75], [-12.7, 5.55, 37.79], [-14.81, 5.0, 37.11], [-12.66, 3.49, 36.85], [-13.56, 1.14, 36.21], [-14.86, 2.94, 36.19], [-11.37, 0.52, 35.62], [-13.53, 4.98, 35.22], [-11.42, 4.36, 34.58], [-12.72, 2.56, 34.59], [-14.8, 2.03, 33.92], [-12.66, 0.5, 33.64], [-13.55, 4.12, 32.98], [-14.86, 5.93, 32.98], [-11.39, 3.5, 32.37], [-13.53, 2.01, 31.93], [-11.39, 1.37, 31.3], [-12.73, 5.52, 31.25], [-14.87, 4.99, 30.79], [-12.56, 3.45, 30.33], [-13.8, 1.18, 29.79], [-14.92, 3.12, 29.62], [-11.06, 0.4, 29.24]], "largest_force_eV_per_A": 0.047}, "notes_on_the_results": {"warnings": ["The comparison with measurements had no search of the whole zone, and took every spin–orbit shift from r²SCAN, so it doesn't test how the edges of FeSe₂ are found here."]}, "run_times": ["structure search with the learned potential PET-MAD and D3 (272 atoms): 913 s on 16 vCPUs (AMD EPYC).", "r²SCAN+rVV10 potentials and edges of a bulk crystal in our DFT code (6 atoms): 6 s on 16 vCPUs (AMD EPYC).", "HSE06 band edges of a bulk crystal in our DFT code (6 atoms): 12 s on 16 vCPUs (AMD EPYC).", "r²SCAN+rVV10 relaxation of a slab in our DFT code, 3 runs (128 to 272 atoms): 215 to 3,028 s each on 16 vCPUs (AMD EPYC).", "r²SCAN+rVV10 single point of a slab in our DFT code (272 atoms): 1,011 s on 60 vCPUs (Intel Xeon).", "r²SCAN+rVV10 single point of a slab in our DFT code, 2 runs (128 to 144 atoms): 65 to 278 s each on 16 vCPUs (AMD EPYC).", "HSE06 band edges of FeSe₂, at listed points and over the zone, in our DFT code (6 atoms): 11 s on 16 vCPUs (AMD EPYC)."]}